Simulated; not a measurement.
{"material": "P6₃/mmc Co(0001) on R3m Sb₂TeSe₂(0001)", "family": "metals on semiconductors and insulators", "design": {"substrate": "Sb2TeSe2", "film": "Co", "fit": 1}, "method": "One abrupt interface between two stoichiometric slabs in vacuum, at 0 K, with the film strained to the substrate. Indices are on the axes of each space group's standard setting. Each crystal was relaxed beforehand in r²SCAN+rVV10 in VASP. The learned potential PET-MAD ranked its faces and endings, and with D3 chose the arrangement, and but for magnetic metals and some other magnets set the film's thinning and inner displacements and each slab's far face, which DFT holds as they are. r²SCAN+rVV10 in our DFT code (PAW, 480 eV, dipole correction) relaxed up to 6 Å on each side of the interface, and the same atoms of each slab alone, for up to three pairs of endings. The values are those of the pair with the highest work of separation less the cost of its two cuts, which is the potential's less what the bare slabs gain in DFT. Band edges are those of the unstrained bulk crystals in HSE06, plus any spin–orbit shift, lined up by the atoms' potentials in each slab's middle, and followed to the interface along any field there. The spin–orbit shifts of Sb₂TeSe₂ are HSE06's own, on that build. They're how far the whole zone's edges move, against the mean potential, when the coupling is turned on. A bare slab's levels follow its field only until a band edge reaches the Fermi level, but the dipole follows it all the way, as the joined cell's levels do.", "check_against_measurements": {"summary": "The barriers were compared with published measurements on 249 pairs, whatever face was measured and with a pair's two barriers related by its measured gap, and were 0.45 eV off for electrons and 0.53 for holes (root mean square), with the largest misses on wide gaps. Their differences between two substrates under one metal beat predicting none, though for electrons only narrowly without the gaps of over 5 eV, but those between two metals on one substrate didn't: they were 0.44 eV off against 0.38, though 70% of those measured at 0.2 eV or more had the right sign. The works were compared with those of 62 pairs, mostly from liquid drops on ceramics or glass and then raised by 28% (the median by which the solid metals' calculated surface energies exceed their liquids' measured surface tensions), and were 0.76 J/m² too high on average, most of all on nitrides, SiC and diamond, and their differences were worse than predicting none (1.04 against 0.54 J/m²). The dipole is unchecked. Where two metals' barriers were calculated to differ by 0.65 eV or more, the measured difference was typically a third of that, so a ranking of metals is the calculation's, and may not hold in real contacts. The 25 electron barriers that were calculated at 0.6 eV or less, with 1.5 eV or more for holes, were 0.5 eV too low on average. About a fifth of the library was added after this comparison: most of its magnets, ordered alloys and semimetals, every crystal of over 24 atoms, and those with Pr, Nd or a noble gas. Eleven electron barriers with those metals, seven of them Cr's, were then 0.77 eV off, or 0.43 without Cr on BN, which was 2.2 eV too low. Three more were stopped unfinished.", "properties": {"electron barrier": {"bar": "missed, with an error in a change of substrate of 0.63 eV, against a bar of 0.40 and 1.31 for predicting no change", "least_change_taken_as_resolved": "0.65 eV"}, "hole barrier": {"bar": "missed, with an error in a change of substrate of 0.80 eV, against a bar of 0.40 and 1.71 for predicting no change", "least_change_taken_as_resolved": "0.8 eV"}}, "failed": {"a barrier's change between two metals on one substrate": "an error of 0.44 eV, against a bar of 0.40 and 0.38 for predicting no change", "work of separation": "an error in a change of 1.04 J/m², against a bar of 0.45 and 0.54 for predicting no change"}}, "known_limit": "Against measurements of liquid metals on crystals with a gap, this method's works of separation did worse than predicting no change. They are those of ideal, clean faces, and can be many times the measured ones, above all on diamond, SiC and nitrides. Our DFT code often warns that a k-mesh, which is shifted off Γ, lacks the crystal's symmetry. For 107 bulk crystals with that warning, the HSE06 gaps were within 0.1 eV of VASP's. Its effect on the slabs is untested.", "warnings": ["Nothing tests how far the two crystals would react in time, or whether this interface could be grown. Other faces, endings or oxygen contents can give very different values."], "caution": "Some of these results are doubtful; see the notes after them.", "substrate": {"formula": "Sb2TeSe2", "space_group": "R3m", "lattice_lengths_A": [4.113, 4.113, 29.757], "face": "(0001)", "cells_in_the_ending": 1, "outer_planes_before_relaxing": "Te, Sb at 1.8 Å", "on_the_relaxed_bare_face": "each element's outermost atom lies at a depth of 0.0 Å for Te, 1.8 Å for Sb and 3.6 Å for Se", "hse06_gap_eV": 0.33, "r2scan_rvv10_gap_without_spin_orbit_coupling_eV": 0.57, "spin_orbit_coupling_included": true, "bare_ionisation_energy_eV": null, "bare_electron_affinity_eV": null}, "film": {"formula": "Co", "space_group": "P6_3/mmc", "lattice_lengths_A": [2.466, 2.466, 4.003], "face": "(0001)", "cells_in_the_ending": 1, "outer_planes_before_relaxing": "Co, Co at 2.0 Å", "note": "The lattice lengths are the unstrained crystal's, and the bare levels the strained film's.", "bare_work_function_eV": 5.26}, "fit": "3 cells of Co(0001) on 1 of Sb₂TeSe₂(0001), with [01-10] along [1-210], in 14.7 Å² and 33 atoms; the film is strained by −3.7% and −3.7% in the plane and +4.1% along its normal", "values": {"electron_barrier_eV": null, "hole_barrier_eV": null, "work_of_separation_J_per_m2": 1.2, "shortest_distance_across_A": 2.68, "interface_dipole_eV": null}, "standard_errors": {"electron_barrier_eV": null, "hole_barrier_eV": null, "interface_dipole_eV": null}, "definitions": {"electron_barrier_eV": "The substrate's conduction edge less the Fermi level.", "hole_barrier_eV": "The Fermi level less the substrate's valence edge.", "work_of_separation_J_per_m2": "The energy to part the interface into two relaxed slabs, with the film still strained.", "shortest_distance_across_A": "The shortest distance between an atom of the substrate and one of the film.", "interface_dipole_eV": "How far joining raises the film's levels against the substrate's, from where a common vacuum level puts them.", "standard_errors": "Rough allowances for tied endings, a field in a slab, charge in r²SCAN's bands or a semimetal's gap on the k-mesh. They aren't statistical, and leave out the method's own error."}, "search": ["the learned potential PET-MAD, with D3's dispersion, relaxed 32 placings, and has a work of separation of 1.77 J/m² for this one", "Sb₂TeSe₂ ends, before relaxing and in one cell of its face, in Te, Sb at 1.8 Å", "Co ends, before relaxing and in one cell of its face, in Co, Co at 2.0 Å", "the potential has no spin, and was given Ni in place of Co", "in the search, ferromagnetic Co kept its bulk's structure throughout"], "other_endings": [], "bonding": "shortest distance across 2.68 Å (Co–Te, the film's atom first); contacts within 1.17 times their covalent radii and 0.7 Å of both atoms' shortest: Co–Te 20.5 per nm² at 2.68 Å", "structure": {"cell_A": [[4.113, 0.0, 0.0], [-2.057, 3.562, 0.0], [0.0, 0.0, 53.76]], "symbols": "Se Sb Se Sb Te Se Sb Se Sb Te Se Sb Se Sb Te Co Co Co Co Co Co Co Co Co Co Co Co Co Co Co Co Co Co", "substrate_atoms": 15, "positions_from_the_learned_potential_A": [[0.01, 2.37, 7.15], [-2.05, 3.56, 8.64], [2.06, 1.19, 10.47], [0.0, 2.37, 12.32], [0.0, 0.0, 14.09], [2.06, 1.19, 17.08], [-0.0, 2.37, 18.59], [0.0, 0.0, 20.39], [2.06, 1.19, 22.24], [0.0, 2.37, 24.01], [0.0, 0.0, 27.0], [2.06, 1.19, 28.5], [-0.0, 2.38, 30.29], [2.05, 3.55, 32.19], [2.05, 1.18, 34.05], [3.42, 1.18, 46.61], [2.74, 2.37, 44.53], [3.42, 1.18, 42.45], [2.74, 2.37, 40.36], [3.42, 1.18, 38.28], [2.74, 2.37, 36.2], [1.36, 2.37, 46.61], [0.68, 3.56, 44.53], [1.36, 2.37, 42.45], [0.68, 3.56, 40.36], [1.36, 2.37, 38.28], [0.68, 3.56, 36.2], [-0.69, 3.56, 46.61], [0.68, 1.18, 44.53], [-0.69, 3.56, 42.45], [0.68, 1.18, 40.36], [-0.69, 3.56, 38.28], [0.68, 1.18, 36.2]], "relaxed_positions_A": [[0.01, 2.37, 7.15], [-2.05, 3.56, 8.64], [2.06, 1.19, 10.47], [0.0, 2.37, 12.32], [0.0, 0.0, 14.09], [2.06, 1.19, 17.08], [0.0, 2.37, 18.59], [0.0, 0.0, 20.39], [2.06, 1.19, 22.24], [0.0, 2.37, 24.01], [0.0, 0.0, 27.0], [2.06, 1.19, 28.5], [-0.01, 2.37, 30.32], [2.05, 3.56, 32.13], [2.04, 1.18, 34.02], [3.42, 1.18, 46.56], [2.73, 2.37, 44.48], [3.42, 1.18, 42.39], [2.73, 2.37, 40.38], [3.42, 1.18, 38.29], [2.74, 2.37, 36.31], [1.36, 2.37, 46.56], [0.68, 3.55, 44.48], [1.36, 2.37, 42.39], [0.68, 3.55, 40.38], [1.36, 2.37, 38.29], [0.68, 3.55, 36.32], [-0.69, 3.55, 46.56], [0.68, 1.18, 44.48], [-0.69, 3.55, 42.39], [0.68, 1.18, 40.38], [-0.69, 3.56, 38.29], [0.68, 1.18, 36.31]], "largest_force_eV_per_A": 0.034}, "notes_on_the_results": {"warnings": ["The slab of Sb₂TeSe₂ carries a field. The values are less sure for that.", "In the slab of Sb₂TeSe₂, the elements' potentials have shifted from the bulk's by amounts that differ by 0.32 eV, and their mean places its edges.", "Alone, the slab of Sb₂TeSe₂ has states deep in its gap, as a face that isn't fully reconstructed does. Its bare levels, the dipole and the work may therefore be far from a real surface's, and so may the line-up where the crystals hardly bond.", "Spin–orbit coupling may close or invert Sb₂TeSe₂'s gap, so its edges may be out by a few tenths of an eV.", "The comparison with measurements had no search of the whole zone, and took every spin–orbit shift from r²SCAN, so it doesn't test how the edges of Sb₂TeSe₂ are found here."], "why_null": "Values of bare_ionisation_energy_eV, bare_electron_affinity_eV, electron_barrier_eV, hole_barrier_eV and interface_dipole_eV that aren't known to be sound are left out."}, "run_times": ["structure search with the learned potential PET-MAD and D3 (33 atoms): 65 s on 16 vCPUs (AMD EPYC).", "r²SCAN+rVV10 potentials and edges of a bulk crystal in our DFT code (5 atoms): 6 s on 16 vCPUs (AMD EPYC).", "HSE06 band edges of a bulk crystal in our DFT code (5 atoms): 21 s on 16 vCPUs (Intel Xeon).", "r²SCAN+rVV10 relaxation of a slab in our DFT code, 3 runs (15 to 33 atoms): 25 to 579 s each on 16 vCPUs (AMD EPYC).", "r²SCAN+rVV10 single point of a slab in our DFT code, 3 runs (15 to 33 atoms): 40 to 222 s each on 16 vCPUs (AMD EPYC, Intel Xeon).", "HSE06 band edges of Sb₂TeSe₂, at listed points and over the zone, in our DFT code (5 atoms): 22 s on 16 vCPUs (Intel Xeon).", "HSE06 band edges of Sb₂TeSe₂ over the zone, without and with spin–orbit coupling, each started from r²SCAN, in our DFT code (5 atoms): 251 s on 16 vCPUs (Intel Xeon)."]}